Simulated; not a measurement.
{"property": "ideal shear strength", "host": "Rh", "host_structure": "fcc", "load": "shear on (1 1 0) along [1 -1 0]", "series": ["Ideal strengths of fcc Rh", "The ideal strength of fcc crystals in shear on (1 1 0) along [1 -1 0]"], "definition": "The crystal's (1 1 0) planes, whose normal is z, are sheared evenly towards [1 -1 0], which is x, with its atoms and the other five stresses relaxed. The ideal strength is the first peak of the true stress against the engineering strain, along a path that keeps the cell's periodicity and the symmetry that the load leaves. It is an upper bound for a crystal with no defects, and real ones usually fail far below it.", "method": "r²SCAN, PBEsol and RPBE each relaxed the crystal and followed its own path, in VASP 6.6.1 (a patched build), in a cell of 1 atom with 19,683 k-points and Methfessel–Paxton smearing of 0.16 eV. All values are from plane waves to 600 eV and the PAW dataset Rh_sv_GW. Stresses were corrected for the basis's Pulay stress. An optimiser of ours relaxed whatever the load's symmetry leaves free, until what was left should change the stress by about 1% or 0.02 GPa, though a point, even the peak, can be some 6% high where the crystal is about to give way. The highest point was then nudged, within that symmetry, and relaxed again more tightly. A fall of under 2% or 0.12 GPa isn't counted as a peak. The peak is the highest calculated point, so its strain can be off by half a step, and its stress can be about 2% low. The runs had no spin. r²SCAN's path was tested near its highest stress, and further back if it was unstable there. The test took the phonons by finite displacements (Phonopy), at the 32 wavevectors of a supercell of 32 atoms with 216 k-points, and long waves in every direction from the elastic constants under that stress. It misses instabilities at other wavevectors, and any that has healed by that strain. Wavevectors are in the conventional cell's reciprocal vectors. There is no spin–orbit coupling, zero-point motion or temperature.", "known_errors": "On the cases calculated so far, the main method missed its check against published measurements, most of them taken from abstracts or at second hand: a crystal's lowest limit in shear differed from the stress at an indenter's first pop-in by 38% (1.9 GPa) at the median of 22 crystals, and was the higher in 12, and the order was right in 83% of the pairs whose measurements differ by over 30%. In a sample of cases, a finer k-mesh with less smearing moved most peaks by under 1%, but several metals' by up to 7%. Where a curve pauses, the mesh can also decide whether that pause counts as the first peak, and so change the value severalfold. Single points in a second code, our DFT code, on the same structures gave most peak stresses within 2%, and all over 1 GPa within 6%. A metal's first slope is less certain than its peak. ", "doubts": ["Some of these results are doubtful; see the notes after them."], "peak_stress_GPa": {"r2SCAN": 19.3, "PBEsol": 20.7, "RPBE": 16.9}, "agreement": "The methods span 3.8 GPa, or 20% of their mean size.", "strain_at_the_peak_percent": {"r2SCAN": 22.5, "PBEsol": 22.9, "RPBE": 22.5}, "how_the_path_ends": {"r2SCAN, PBEsol and RPBE": "The stress passes through a smooth peak."}, "earlier_instability": "In r²SCAN the path becomes unstable at about 17.1% strain and 17.6 GPa, which is 91% of its highest stress, by a soft phonon at q = (0, 0, 1). Beyond that the crystal would leave this path. It may fail there, or turn into a less symmetric form that carries more, which wasn't followed.", "peak_stress_over_modulus_under_this_load_r2SCAN": 0.152, "unstrained_crystal": {"space_group": "Fm-3m (225)", "conventional_cell_to_which_the_indices_refer": {"r2SCAN": {"a_ang": 3.8}, "PBEsol": {"a_ang": 3.78}, "RPBE": {"a_ang": 3.853}}, "modulus_under_this_load_from_the_elastic_constants_r2SCAN_GPa": 127, "the_same_from_a_parabola_through_the_path's_first_three_points_r2SCAN_GPa": 128, "structure_r2SCAN": {"cell_ang": [[-1.344, -1.9, 1.344], [1.344, -1.9, 1.344], [0.0, 0.0, 2.687]], "atoms_ang": ["Rh 0.000 0.000 0.000"]}}, "path_r2SCAN": {"columns": ["strain_percent", "stress_GPa", "energy_meV_per_atom", "volume_change_percent", "strain_along_z_percent", "the_Rh–Rh_bond_that_stretches_most_ang"], "rows": ["0.0 | 0.0 | 0.0 | 0.0 | 0.0 | 2.687", "1.4 | 1.78 | 1.1 | 0.0 | 0.0 | 2.697", "3.5 | 4.39 | 6.6 | 0.1 | 0.0 | 2.712", "7.0 | 8.49 | 26.0 | 0.2 | 0.0 | 2.739", "10.5 | 12.2 | 57.3 | 0.5 | 0.0 | 2.768", "14.0 | 15.4 | 99.3 | 0.8 | -0.1 | 2.799", "17.5 | 17.8 | 150.2 | 1.2 | -0.2 | 2.832", "21.0 | 19.2 | 207.3 | 1.7 | -0.5 | 2.867", "22.5 | 19.3 | 232.5 | 1.9 | -0.7 | 2.883", "24.5 | 19.1 | 267.3 | 2.2 | -1.0 | 2.905", "28.0 | 16.3 | 325.3 | 2.6 | -2.5 | 2.952"]}, "tests_of_stability_r2SCAN": {"columns": ["strain_percent", "lowest_phonon", "stiffness_of_the_softest_long_wave_GPa"], "rows": ["14.0 | 1.58 THz at q = (0, 0, 0.5) | 73.3", "17.5 | 0.84i THz at q = (0, 0, 1) | 34.3", "21.0 | 2.75i THz at q = (0, 0, 1) | -19.6"]}, "path_PBEsol_strain_percent_and_stress_GPa": "0.0 0.0; 1.4 1.87; 3.5 4.64; 7.0 9.03; 10.5 13.0; 14.0 16.4; 17.5 18.9; 21.0 20.4; 22.9 20.7; 24.5 20.5; 26.2 19.8; 28.0 18.0", "path_RPBE_strain_percent_and_stress_GPa": "0.0 0.0; 1.4 1.56; 3.5 3.87; 7.0 7.51; 10.5 10.8; 14.0 13.6; 17.5 15.7; 21.0 16.8; 22.5 16.9; 24.5 16.7; 28.0 14.5", "at_the_highest_stress_r2SCAN": {"space_group": "C2/m (12)", "stresses_xx_yy_zz_yz_xz_xy_GPa_tension_positive": [-0.01, 0.0, -0.01, 0.0, 19.3, 0.0], "bonds_in_the_cell_with_their_lengths_unstrained_and_here_ang": ["2 Rh–Rh: 2.69 to 2.88", "1 Rh–Rh: 2.69 to 2.74", "1 Rh–Rh: 2.69 to 2.67", "2 Rh–Rh: 2.69 to 2.59"], "structure": {"cell_ang": [[-1.033, -1.962, 1.335], [1.637, -1.962, 1.335], [0.604, 0.0, 2.669]], "atoms_ang": ["Rh 0.000 0.000 0.000"]}}, "notes_on_the_results": {"doubts": ["At the highest stress, r²SCAN has a state with moments of up to 0.54 μB that is 7.0 meV an atom lower. On the same structure its stress is about 16.1 GPa, against 19.3 without spin."]}, "run_times": ["r²SCAN relaxation of the crystal, in VASP (1 atoms): 168 s on 16 vCPUs (AMD EPYC).", "r²SCAN relaxations along the path, in VASP, 3 runs (1 atoms): 1,293 to 1,534 s each on 16 vCPUs (AMD EPYC, Intel Xeon).", "r²SCAN single point at the peak, and a trial of moments, in VASP (1 atoms): 1,123 s on 16 vCPUs (AMD EPYC).", "r²SCAN phonons and stiffness of the unstrained crystal, in VASP (32 atoms): 3,901 s on 32 vCPUs (AMD EPYC).", "r²SCAN phonons and stiffness of the strained crystal, in VASP, 3 runs (32 atoms): 10,647 to 15,486 s each on 32 vCPUs (AMD EPYC).", "PBEsol relaxation of the crystal, in VASP (1 atoms): 27 s on 16 vCPUs (AMD EPYC).", "PBEsol relaxations along the path, in VASP, 2 runs (1 atoms): 313 to 1,285 s each on 16 vCPUs (AMD EPYC).", "RPBE relaxation of the crystal, in VASP (1 atoms): 35 s on 16 vCPUs (AMD EPYC).", "RPBE relaxations along the path, in VASP (1 atoms): 1,329 s on 16 vCPUs (AMD EPYC)."]}